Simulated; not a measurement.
{"series": "Pairs of Ti on a site of Hf with a defect on a site of Hf in monoclinic HfO2, at the charge -1", "what_changes": "the partner", "about": "These values are gathered from the members' own records, and the series may have further members that aren't given here. A pair of members is compared in the methods that have both. The methods disagree on it if two put it in opposite orders, each by more than any stated margin, and it's otherwise too close to tell if one is within that margin. Signs are counted likewise. A percentage is null where the mean size is within the margin. Agreement between methods doesn't show that they're right.", "quantities": [{"quantity": "the relaxation volume with the Fermi level tied to the valence band's edge, in Å³", "methods_and_checks": ["Plane-wave PAW DFT, from supercells' stresses, with each method on its own lattice. Against measurements, and as a share of their mean size, HSE06 missed the volumes of 12 dopants in Si, Ge, GaAs and diamond by 20% on average, the pressure shifts of 16 levels in Si, Ge, GaAs and InP by 19%, and the traceless dipoles of 6 defects in Si and diamond by 26%, with every clear sign right. Most of those levels' shifts are largely the band's own. No other host was checked, and so no oxide or nitride."], "members": [{"member": "In on a site of Hf", "HSE06": -1.0, "DD-r²SCAN": -0.4, "r²SCAN": -0.2}, {"member": "Lu on a site of Hf", "HSE06": 0.9, "DD-r²SCAN": 1.6, "r²SCAN": 1.3, "HSEsol": 1.7}, {"member": "Si on a site of Hf", "HSE06": -0.5, "DD-r²SCAN": 1.0, "r²SCAN": 0.6}, {"member": "Y on a site of Hf", "HSE06": 2.9, "DD-r²SCAN": 3.8, "r²SCAN": 3.6}], "agreement": {"margin": 0.7, "all methods": {"on_each_member's_sign": {"agree": 2, "disagree": 0, "too_close_to_tell": 2}, "on_each_pair's_order": {"agree": 4, "disagree": 0, "too_close_to_tell": 2}}, "DD-r²SCAN against HSE06": {"on_each_member's_sign": {"agree": 2, "disagree": 0, "too_close_to_tell": 2}, "on_each_pair's_order": {"agree": 4, "disagree": 0, "too_close_to_tell": 2}, "mean_difference": 0.925, "mean_absolute_difference_as_percent_of_the_mean_size": 69.8, "mean_absolute_difference_in_changes_between_members_as_percent_of_their_mean_size": 22.1}, "r²SCAN against HSE06": {"on_each_member's_sign": {"agree": 2, "disagree": 0, "too_close_to_tell": 2}, "on_each_pair's_order": {"agree": 4, "disagree": 0, "too_close_to_tell": 2}, "mean_difference": 0.75, "mean_absolute_difference_as_percent_of_the_mean_size": 56.6, "mean_absolute_difference_in_changes_between_members_as_percent_of_their_mean_size": 16.8}}}]}